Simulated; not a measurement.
{"series": "Adsorption of NHx on W(110), with half a layer of O in threefold hollows (2×1), beyond DFT", "what_changes": "the number of H", "about": "These values are gathered from the members' own records, and the series may have further members that aren't given here. A pair of members is compared in the methods that have both. The methods disagree on it if two put it in opposite orders, each by more than any stated margin, and it's otherwise too close to tell if one is within that margin. Signs are counted likewise. A percentage is null where the mean size is within the margin. Agreement between methods doesn't show that they're right.", "quantities": [{"quantity": "adsorption energy, in eV", "methods_and_checks": ["Plane-wave PAW DFT, with one adsorbate in a periodic slab's cell. A learned potential proposed the poses, r²SCAN+rVV10 relaxed the best, and the other functionals took its lowest structure, which they relaxed again on metals and left as it was elsewhere, so another form may be lower in them. Each value is for the lowest structure found in which the adsorbate stays whole, counted from the clean slab and the free adsorbate, and is negative for binding. A member that reacted in every start, or in effect in its lowest structure, is missing. Reactions weren't searched for and no barrier was calculated, so a member with no remark on a lower product may be only metastable too. Members can also differ in their cell, as each one's coverage shows, and unlike surfaces in their slab's thickness and in how fully they're ended. The methods beyond DFT are single points on r²SCAN+rVV10's structures. The RPA takes the whole slab and PBEsol's orbitals, and rSE adds renormalised single excitations. A CCSD(T)-corrected value is RPA+rSE's on the slab, or failing that r²SCAN+rVV10's, plus CCSD(T)'s difference from it on a capped cluster."], "members": [{"member": "N", "note": "0.9 per nm²; N bonded to the surface's W at 1.95 Å, with 2 W–O bonds of the slab opened; in r²SCAN+rVV10 its class is unchecked against measurements; in RPA its class is unchecked against measurements", "RPA": -5.87, "r²SCAN+rVV10": -6.21, "rev-vdW-DF2": -6.43, "vdW-DF2": -5.91, "RPBE": -5.96}, {"member": "NH2", "note": "0.9 per nm²; N bonded to the surface's W at 2.12 Å; in r²SCAN+rVV10 its class is unchecked against measurements; in RPA its class is unchecked against measurements", "RPA": -3.5, "r²SCAN+rVV10": -3.69, "rev-vdW-DF2": -3.73, "vdW-DF2": -3.12, "RPBE": -3.07}, {"member": "NH3", "note": "0.9 per nm²; N bonded to the surface's W at 2.29 Å; in r²SCAN+rVV10 its class is unchecked against measurements; in RPA its class is unchecked against measurements", "RPA": -1.09, "r²SCAN+rVV10": -1.2, "rev-vdW-DF2": -1.1, "vdW-DF2": -0.87, "RPBE": -0.57}], "agreement": {"margin": 0.05, "all methods": {"on_each_member's_sign": {"agree": 3, "disagree": 0}, "on_each_pair's_order": {"agree": 3, "disagree": 0}}, "r²SCAN+rVV10 against RPA": {"on_each_member's_sign": {"agree": 3, "disagree": 0}, "on_each_pair's_order": {"agree": 3, "disagree": 0}, "mean_difference": -0.213, "mean_absolute_difference_as_percent_of_the_mean_size": 6.1, "mean_absolute_difference_in_changes_between_members_as_percent_of_their_mean_size": 4.8}, "rev-vdW-DF2 against RPA": {"on_each_member's_sign": {"agree": 3, "disagree": 0}, "on_each_pair's_order": {"agree": 3, "disagree": 0}, "mean_difference": -0.267, "mean_absolute_difference_as_percent_of_the_mean_size": 7.6, "mean_absolute_difference_in_changes_between_members_as_percent_of_their_mean_size": 11.5}, "vdW-DF2 against RPA": {"on_each_member's_sign": {"agree": 3, "disagree": 0}, "on_each_pair's_order": {"agree": 3, "disagree": 0}, "mean_difference": 0.187, "mean_absolute_difference_as_percent_of_the_mean_size": 6.1, "mean_absolute_difference_in_changes_between_members_as_percent_of_their_mean_size": 8.8}, "RPBE against RPA": {"on_each_member's_sign": {"agree": 3, "disagree": 0}, "on_each_pair's_order": {"agree": 3, "disagree": 0}, "mean_difference": 0.287, "mean_absolute_difference_as_percent_of_the_mean_size": 9.9, "mean_absolute_difference_in_changes_between_members_as_percent_of_their_mean_size": 12.8}}}]}